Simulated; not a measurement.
{"material": "F-43m CdS(110) on Fd-3m ZnRh₂O₄(110)", "family": "junctions of semiconductors and insulators", "design": {"substrate": "ZnRh2O4", "film": "CdS F-43m", "fit": 1}, "method": "One abrupt interface between two stoichiometric slabs in vacuum, at 0 K, with the film strained to the substrate. Indices are on the axes of each space group's standard setting. Each crystal was relaxed beforehand in r²SCAN+rVV10 in VASP. The learned potential PET-MAD ranked its faces and endings, and with D3 chose the arrangement, and but for magnetic metals and some other magnets set the film's thinning and inner displacements and each slab's far face, which DFT holds as they are. r²SCAN+rVV10 in our DFT code (PAW, 480 eV, dipole correction) relaxed up to 6 Å on each side of the interface, and the same atoms of each slab alone, for up to three pairs of endings. The values are those of the pair with the highest work of separation less the cost of its two cuts, which is the potential's less what the bare slabs gain in DFT. Band edges are those of the unstrained bulk crystals in HSE06, plus any spin–orbit shift from r²SCAN in VASP, lined up by the atoms' potentials in each slab's middle, and followed to the interface along any field there.", "check_against_measurements": {"summary": "The valence offsets were compared with published measurements on 103 pairs, whatever face was measured, and the conduction offsets on 40, many of them derived from measured gaps. They were 0.91 and 0.93 eV off (root mean square). Half of the valence offsets were within 0.38 eV, but 19 missed by over 1 eV, and the worst by 3.9 eV. Sorted afterwards, those with a face that is said to be made neutral by a partly filled plane, or with a warning of a field, did no better than predicting no change, and those with a gap of over 6 eV were about 1.2 eV off. The work and the dipole are unchecked. About a fifth of the library was added after this comparison: most of its magnets, ordered alloys and semimetals, every crystal of over 24 atoms, and those with Pr, Nd or a noble gas.", "properties": {"valence offset": {"bar": "missed, with a mean error in a change of 0.92 eV, against a bar of 0.35 and 1.76 for predicting no change", "least_change_taken_as_resolved": "0.95 eV"}, "conduction offset": {"bar": "missed, with a mean error in a change of 0.70 eV, against a bar of 0.35 and 1.42 for predicting no change", "least_change_taken_as_resolved": "0.95 eV"}}}, "known_limit": "Our DFT code often warns that a k-mesh, which is shifted off Γ, lacks the crystal's symmetry. For 107 bulk crystals with that warning, the HSE06 gaps were within 0.1 eV of VASP's. Its effect on the slabs is untested.", "warnings": ["Nothing tests how far the two crystals would react in time, or whether this interface could be grown. Other faces, endings or oxygen contents can give very different values."], "caution": "Some of these results are doubtful; see the notes after them.", "substrate": {"formula": "ZnRh2O4", "space_group": "Fd-3m", "lattice_lengths_A": [8.506, 8.506, 8.506], "face": "(110)", "cells_in_the_ending": 1, "outer_planes_before_relaxing": "ZnRhO₂, Rh₂O₄ at 1.5 Å (the cut goes through a plane of Zn₂Rh₂O₄, and leaves it partly filled, with ZnRhO₂)", "on_the_relaxed_bare_face": "each element's outermost atom lies at a depth of 0.0 Å for O, 0.3 Å for Rh and 0.5 Å for Zn", "hse06_gap_eV": 2.93, "r2scan_rvv10_gap_without_spin_orbit_coupling_eV": 1.38, "spin_orbit_coupling_included": true, "bare_ionisation_energy_eV": 6.41, "bare_electron_affinity_eV": 3.48}, "film": {"formula": "CdS", "space_group": "F-43m", "lattice_lengths_A": [5.862, 5.862, 5.862], "face": "(110)", "cells_in_the_ending": 1, "outer_planes_before_relaxing": "CdS, CdS at 2.1 Å", "on_the_relaxed_bare_face": "each element's outermost atom lies at a depth of 0.0 Å for S and 0.6 Å for Cd", "note": "The lattice lengths are the unstrained crystal's, and the bare levels the strained film's.", "hse06_gap_eV": 2.11, "r2scan_rvv10_gap_without_spin_orbit_coupling_eV": 1.5, "spin_orbit_coupling_included": true, "bare_ionisation_energy_eV": 6.69, "bare_electron_affinity_eV": 4.58}, "fit": "2 cells of CdS(110) on 1 of ZnRh₂O₄(110), with [001] along [1-10], in 51.2 Å² and 156 atoms; the film is strained by +2.6% and +2.6% in the plane and −2.7% along its normal", "values": {"valence_offset_eV": -0.51, "conduction_offset_eV": -1.33, "work_of_separation_J_per_m2": 2.04, "shortest_distance_across_A": 2.18, "interface_dipole_eV": -0.23, "alignment": "staggered (type II), with the lower conduction edge in CdS and the higher valence edge in ZnRh₂O₄"}, "standard_errors": {"work_of_separation_J_per_m2": 0.06, "valence_offset_eV": 0.1, "conduction_offset_eV": 0.1, "interface_dipole_eV": 0.36, "shortest_distance_across_A": 0.02}, "definitions": {"valence_offset_eV": "The film's valence edge less the substrate's.", "conduction_offset_eV": "The film's conduction edge less the substrate's.", "work_of_separation_J_per_m2": "The energy to part the interface into two relaxed slabs, with the film still strained.", "shortest_distance_across_A": "The shortest distance between an atom of the substrate and one of the film.", "interface_dipole_eV": "How far joining raises the film's levels against the substrate's, from where a common vacuum level puts them.", "standard_errors": "Rough allowances for tied endings, a field in a slab, charge in r²SCAN's bands or a semimetal's gap on the k-mesh. They aren't statistical, and leave out the method's own error."}, "search": ["the learned potential PET-MAD, with D3's dispersion, relaxed 32 placings of 3 pairs of endings, and has a work of separation of 2.00 J/m² for this one", "ZnRh₂O₄ ends, before relaxing and in one cell of its face, in ZnRhO₂, Rh₂O₄ at 1.5 Å (the cut goes through a plane of Zn₂Rh₂O₄, and leaves it partly filled, with ZnRhO₂)", "CdS ends, before relaxing and in one cell of its face, in CdS, CdS at 2.1 Å"], "other_endings": ["in the same DFT with ZnRh₂O₄ ending in RhO₂, Zn₂Rh₂O₄ at 1.6 Å (the cut goes through a plane of Rh₂O₄, and leaves it partly filled, with RhO₂), which ranks 0.05 J/m² behind: valence offset −0.71 eV, conduction offset −1.53 eV, dipole −0.96 eV and work of separation 1.93 J/m², with a bare ionisation energy of 6.93 eV for ZnRh₂O₄ and Cd–O nearest across (its joined cell's furthest atom, of Cd, moved 1.48 Å; less sure, for states deep in a bare slab's gap and a rearranged joined cell)", "in the same DFT with ZnRh₂O₄ ending in RhO₂, Zn₂Rh₂O₄ at 1.5 Å, Rh₂O₄ at 3.0 Å (the cut goes through a plane of Rh₂O₄, and leaves it partly filled, with RhO₂), which ranks 0.41 J/m² behind: valence offset −0.34 eV, conduction offset −1.16 eV, dipole +0.13 eV and work of separation 1.55 J/m², with a bare ionisation energy of 6.22 eV for ZnRh₂O₄ and Cd–O nearest across (its joined cell's furthest atom, of S, moved 2.41 Å; less sure, for next to no gap in the joined cell, states deep in a bare slab's gap and a rearranged joined cell)", "another pair of endings ties with the first, in this ranking or in the potential's alone, so its values could have come first"], "bonding": "shortest distance across 2.18 Å (S–Zn, the film's atom first); contacts within 1.17 times their covalent radii and 0.7 Å of both atoms' shortest: S–Zn 2.0 per nm² at 2.18 Å, Cd–O 7.8 per nm² at 2.19–2.42 Å, S–Rh 5.9 per nm² at 2.31–2.54 Å, Cd–Rh 2.0 per nm² at 2.88 Å", "structure": {"cell_A": [[6.014, 0.0, 0.0], [0.0, 8.506, 0.0], [0.0, 0.0, 60.48]], "symbols": "Zn Rh O O O O Rh Rh O O Zn Zn Rh Rh O O O O O O Rh Rh O O Zn Zn Rh Rh O O O O O O Rh Rh O O Zn Zn Rh Rh O O O O O O Rh Rh O O Zn Zn Rh Rh O O O O O O Rh Rh O O Zn Zn Rh Rh O O O O O O Rh Rh O O Zn Zn Rh Rh O O O O O O Rh Rh O O Zn Zn Rh Rh O O O O O O Rh Rh O O Zn Rh O O Cd S Cd S Cd S Cd S Cd S Cd S Cd S Cd S Cd S Cd S Cd S Cd S Cd S Cd S Cd S Cd S Cd S Cd S Cd S Cd S Cd S Cd S", "substrate_atoms": 112, "positions_from_the_learned_potential_A": [[2.14, 1.98, 8.41], [1.47, 5.37, 8.02], [1.91, 7.2, 7.93], [1.12, 3.34, 7.84], [2.95, 5.32, 9.3], [6.0, 5.28, 9.28], [5.93, 3.29, 9.45], [3.04, 7.32, 9.44], [3.02, 0.88, 9.55], [0.0, 1.24, 9.59], [0.02, 6.37, 10.9], [2.97, 4.29, 10.94], [4.52, 1.07, 10.95], [1.49, 1.06, 10.96], [1.3, 3.1, 10.9], [1.69, 7.54, 10.93], [4.57, 3.12, 10.99], [4.45, 7.53, 10.98], [6.0, 1.16, 12.33], [3.02, 0.96, 12.36], [3.03, 7.44, 12.45], [5.99, 3.2, 12.46], [0.0, 5.24, 12.56], [3.0, 5.39, 12.57], [3.01, 2.13, 13.95], [0.0, 8.51, 13.95], [1.5, 5.32, 13.95], [4.51, 5.32, 13.95], [4.39, 7.36, 13.95], [4.63, 3.27, 13.95], [1.62, 7.36, 13.95], [1.39, 3.27, 13.95], [3.01, 5.4, 15.34], [0.0, 5.23, 15.34], [0.0, 3.19, 15.46], [3.01, 7.44, 15.46], [3.01, 0.98, 15.57], [0.0, 1.15, 15.57], [0.0, 6.38, 16.96], [3.01, 4.25, 16.96], [4.51, 1.06, 16.96], [1.5, 1.06, 16.96], [1.39, 3.11, 16.96], [1.62, 7.52, 16.96], [4.63, 3.11, 16.96], [4.39, 7.52, 16.96], [0.0, 1.15, 18.35], [3.01, 0.98, 18.35], [3.01, 7.44, 18.46], [0.0, 3.19, 18.46], [0.0, 5.23, 18.58], [3.01, 5.4, 18.58], [3.01, 2.13, 19.97], [0.0, 0.0, 19.97], [1.5, 5.32, 19.97], [4.51, 5.32, 19.97], [4.39, 7.36, 19.97], [4.63, 3.27, 19.97], [1.62, 7.36, 19.97], [1.39, 3.27, 19.97], [3.01, 5.4, 21.36], [0.0, 5.23, 21.36], [0.0, 3.19, 21.47], [3.01, 7.44, 21.47], [3.01, 0.98, 21.59], [0.0, 1.15, 21.59], [0.0, 6.38, 22.98], [3.01, 4.25, 22.98], [4.51, 1.06, 22.98], [1.5, 1.06, 22.98], [1.39, 3.11, 22.98], [1.62, 7.52, 22.98], [4.63, 3.11, 22.98], [4.39, 7.52, 22.98], [0.0, 1.15, 24.36], [3.01, 0.98, 24.36], [3.01, 7.44, 24.48], [0.0, 3.19, 24.48], [0.0, 5.23, 24.6], [3.01, 5.4, 24.6], [3.01, 2.13, 25.98], [0.0, 0.0, 25.98], [1.5, 5.32, 25.98], [4.51, 5.32, 25.98], [4.39, 7.36, 25.98], [4.63, 3.27, 25.98], [1.62, 7.36, 25.98], [1.39, 3.27, 25.98], [3.01, 5.39, 27.37], [6.01, 5.24, 27.36], [0.01, 3.2, 27.48], [2.99, 7.43, 27.49], [2.99, 0.96, 27.57], [0.01, 1.17, 27.57], [5.98, 6.32, 29.0], [3.04, 4.24, 29.03], [4.5, 1.07, 28.93], [1.51, 1.07, 28.96], [1.4, 3.11, 28.99], [1.6, 7.51, 29.01], [4.65, 3.1, 28.95], [4.37, 7.52, 28.98], [5.99, 1.18, 30.28], [3.03, 0.95, 30.3], [3.05, 7.44, 30.54], [6.0, 3.19, 30.56], [5.97, 5.22, 30.6], [3.23, 5.43, 30.58], [0.09, 8.28, 31.51], [4.58, 5.32, 32.06], [4.53, 7.4, 31.91], [4.6, 3.32, 31.95], [2.17, 1.05, 52.03], [1.07, 3.17, 52.64], [5.58, 3.17, 50.63], [4.16, 1.04, 50.49], [2.58, 1.03, 48.46], [1.14, 3.15, 48.54], [5.63, 3.14, 46.5], [4.19, 1.01, 46.5], [2.62, 1.01, 44.48], [1.18, 3.14, 44.48], [5.63, 3.14, 42.47], [4.19, 1.01, 42.47], [2.62, 1.01, 40.45], [1.18, 3.14, 40.45], [5.63, 3.14, 38.43], [4.19, 1.01, 38.43], [2.56, 1.03, 36.47], [1.2, 3.18, 36.44], [5.65, 3.18, 34.4], [4.32, 1.05, 34.63], [3.36, 1.57, 32.4], [1.27, 2.95, 32.48], [2.17, 5.3, 52.03], [1.07, 7.42, 52.64], [5.58, 7.42, 50.63], [4.16, 5.29, 50.49], [2.58, 5.28, 48.46], [1.14, 7.41, 48.54], [5.63, 7.39, 46.5], [4.19, 5.27, 46.5], [2.62, 5.27, 44.48], [1.18, 7.39, 44.48], [5.63, 7.39, 42.47], [4.19, 5.27, 42.47], [2.62, 5.27, 40.45], [1.18, 7.39, 40.45], [5.63, 7.39, 38.43], [4.19, 5.27, 38.43], [2.6, 5.28, 36.46], [1.18, 7.39, 36.41], [5.56, 7.39, 34.46], [4.17, 5.28, 34.39], [1.7, 5.29, 32.27], [1.8, 7.7, 32.72]], "relaxed_positions_A": [[2.14, 1.98, 8.41], [1.47, 5.37, 8.02], [1.91, 7.2, 7.93], [1.12, 3.34, 7.84], [2.95, 5.32, 9.3], [6.0, 5.28, 9.28], [5.93, 3.29, 9.45], [3.04, 7.32, 9.44], [3.02, 0.88, 9.55], [0.0, 1.24, 9.59], [0.02, 6.37, 10.9], [2.97, 4.29, 10.94], [4.52, 1.07, 10.95], [1.49, 1.06, 10.96], [1.3, 3.1, 10.9], [1.69, 7.54, 10.93], [4.57, 3.12, 10.99], [4.45, 7.53, 10.98], [6.0, 1.16, 12.33], [3.02, 0.96, 12.36], [3.03, 7.44, 12.45], [5.99, 3.2, 12.46], [0.0, 5.24, 12.56], [3.0, 5.39, 12.57], [3.01, 2.13, 13.95], [0.0, 8.51, 13.95], [1.5, 5.32, 13.95], [4.51, 5.32, 13.95], [4.39, 7.36, 13.95], [4.63, 3.27, 13.95], [1.62, 7.36, 13.95], [1.39, 3.27, 13.95], [3.01, 5.4, 15.34], [0.0, 5.23, 15.34], [0.0, 3.19, 15.46], [3.01, 7.44, 15.46], [3.01, 0.98, 15.57], [0.0, 1.15, 15.57], [0.0, 6.38, 16.96], [3.01, 4.25, 16.96], [4.51, 1.06, 16.96], [1.5, 1.06, 16.96], [1.39, 3.11, 16.96], [1.62, 7.52, 16.96], [4.63, 3.11, 16.96], [4.39, 7.52, 16.96], [0.0, 1.15, 18.35], [3.01, 0.98, 18.35], [3.01, 7.44, 18.46], [0.0, 3.19, 18.46], [0.0, 5.23, 18.58], [3.01, 5.4, 18.58], [3.01, 2.13, 19.97], [0.0, 0.0, 19.97], [1.5, 5.32, 19.97], [4.51, 5.32, 19.97], [4.39, 7.36, 19.97], [4.63, 3.27, 19.97], [1.62, 7.36, 19.97], [1.39, 3.27, 19.97], [3.01, 5.4, 21.36], [0.0, 5.23, 21.36], [0.0, 3.19, 21.47], [3.01, 7.44, 21.47], [3.01, 0.98, 21.59], [0.0, 1.15, 21.59], [0.0, 6.38, 22.98], [3.01, 4.25, 22.98], [4.51, 1.06, 22.98], [1.5, 1.06, 22.98], [1.39, 3.11, 22.98], [1.62, 7.52, 22.98], [4.63, 3.11, 22.98], [4.39, 7.52, 22.98], [0.0, 1.15, 24.36], [3.01, 0.98, 24.36], [3.01, 7.44, 24.48], [0.0, 3.19, 24.48], [0.0, 5.23, 24.6], [3.01, 5.4, 24.6], [3.01, 2.13, 25.98], [0.0, 0.0, 25.98], [1.5, 5.32, 25.98], [4.51, 5.32, 25.98], [4.39, 7.36, 25.98], [4.63, 3.27, 25.98], [1.62, 7.36, 25.98], [1.39, 3.27, 25.98], [3.0, 5.39, 27.37], [6.02, 5.24, 27.36], [0.02, 3.2, 27.49], [2.99, 7.43, 27.49], [3.0, 0.96, 27.58], [0.02, 1.16, 27.58], [5.98, 6.33, 28.99], [3.05, 4.23, 29.01], [4.5, 1.07, 28.94], [1.51, 1.07, 28.96], [1.41, 3.11, 28.99], [1.6, 7.51, 29.02], [4.66, 3.11, 28.96], [4.37, 7.51, 28.99], [5.99, 1.19, 30.3], [3.03, 0.93, 30.31], [3.05, 7.43, 30.55], [6.01, 3.2, 30.57], [5.98, 5.21, 30.61], [3.21, 5.42, 30.58], [0.09, 8.28, 31.49], [4.58, 5.3, 32.06], [4.54, 7.36, 31.89], [4.57, 3.32, 31.91], [2.16, 1.06, 52.03], [1.06, 3.19, 52.64], [5.57, 3.19, 50.63], [4.14, 1.06, 50.49], [2.57, 1.05, 48.46], [1.13, 3.17, 48.54], [5.61, 3.16, 46.51], [4.17, 1.03, 46.5], [2.61, 1.03, 44.49], [1.17, 3.16, 44.49], [5.61, 3.16, 42.47], [4.17, 1.03, 42.47], [2.61, 1.03, 40.46], [1.17, 3.16, 40.45], [5.61, 3.16, 38.44], [4.17, 1.03, 38.44], [2.55, 1.04, 36.46], [1.18, 3.19, 36.44], [5.63, 3.17, 34.4], [4.31, 1.05, 34.63], [3.34, 1.58, 32.39], [1.26, 2.96, 32.49], [2.16, 5.32, 52.03], [1.06, 7.44, 52.64], [5.57, 7.44, 50.63], [4.14, 5.31, 50.49], [2.57, 5.3, 48.46], [1.13, 7.43, 48.54], [5.61, 7.41, 46.51], [4.17, 5.29, 46.5], [2.61, 5.29, 44.49], [1.17, 7.41, 44.49], [5.61, 7.41, 42.47], [4.17, 5.29, 42.47], [2.61, 5.29, 40.46], [1.17, 7.41, 40.45], [5.61, 7.41, 38.44], [4.17, 5.29, 38.44], [2.59, 5.29, 36.46], [1.16, 7.4, 36.42], [5.55, 7.4, 34.43], [4.15, 5.28, 34.36], [1.71, 5.3, 32.28], [1.79, 7.71, 32.74]], "largest_force_eV_per_A": 0.013}, "notes_on_the_results": {"warnings": ["The slab of ZnRh₂O₄ carries a field, by which its levels are put 0.20 eV higher at the interface than in its middle. The values are less sure for that.", "Alone, the slab of ZnRh₂O₄ has states deep in its gap, as a face that isn't fully reconstructed does. Its bare levels, the dipole and the work may therefore be far from a real surface's, and so may the line-up where the crystals hardly bond."]}, "run_times": ["structure search with the learned potential PET-MAD and D3 (156 atoms): 638 s on 16 vCPUs (AMD EPYC).", "r²SCAN+rVV10 potentials and edges of a bulk crystal in our DFT code, 2 runs (2 to 14 atoms): 10 to 13 s each on 16 vCPUs (AMD EPYC, Intel Xeon).", "HSE06 band edges of a bulk crystal in our DFT code, 2 runs (2 to 14 atoms): 7 to 31 s each on 16 vCPUs (Intel Xeon).", "r²SCAN+rVV10 relaxation of a slab in our DFT code, 7 runs (44 to 156 atoms): 42 to 1,128 s each on 16 vCPUs (AMD EPYC, Intel Xeon).", "r²SCAN+rVV10 single point of a slab in our DFT code, 7 runs (44 to 156 atoms): 101 to 770 s each on 16 vCPUs (AMD EPYC, Intel Xeon)."]}